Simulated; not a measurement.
{"material": "amorphous Si₇₃Al₂₀Ta₇ oxide", "family": "silicate, aluminate and oxynitride glasses", "design": {"Al": 20, "Mg": 0, "Sr": 0, "La": 0, "Y": 0, "Sc": 0, "Ta": 7, "Ti": 0, "nitrogen": 0}, "nominal_atomic_percent": {"Si": 24.87, "Al": 6.81, "Ta": 2.38, "O": 65.93}, "method": "One small cell of this glass, which a learned potential quenched from the melt. r²SCAN in the DFT code relaxed the atoms without spin, in a cell whose volume the potential had set, and HSE06 was run on the result. A gap lies between a cell's highest filled and lowest empty levels at Γ, so tail and defect states count. The formation energy is from the elements' crystals and O₂ and N₂ molecules, with no correction. The quench is many orders of magnitude faster than any real melt's, and the glass has no hydrogen or pores, so a deposited film may be denser or lighter. This composition may crystallise or unmix when it is really melted.", "check_against_measurements": "None of these values has been checked against measurements.", "atoms_in_the_cell": {"Al": 6, "O": 54, "Si": 20, "Ta": 2}, "shows_crystalline_order": false, "formation_energy_ev_per_atom": -2.917, "r2scan_gap_ev": 3.657, "hse06_gap_ev": 4.872, "relaxation": {"converged": true, "steps": 7, "energy_change_ev": -0.137, "largest_force_left_ev_per_angstrom": 0.059}, "structure_from_the_learned_potential": {"cubic_cell_side_angstrom": 10.725, "positions_angstrom": {"Al": [[3.79, 6.969, 5.628], [9.399, 2.285, 9.829], [0.991, 7.146, 4.645], [7.612, 5.843, 1.215], [5.717, 6.206, 10.328], [7.764, 1.104, 4.898]], "O": [[2.675, 1.414, 0.925], [6.136, 8.507, 6.803], [1.079, 3.509, 1.488], [4.02, 1.974, 4.951], [7.672, 7.512, 1.589], [3.227, 7.514, 8.881], [9.19, 1.556, 8.261], [1.806, 7.632, 3.189], [5.532, 9.011, 2.299], [6.748, 6.156, 5.639], [7.003, 0.268, 9.014], [3.48, 8.541, 6.31], [8.055, 1.796, 0.149], [9.388, 1.141, 4.367], [0.474, 1.234, 2.428], [4.64, 7.339, 4.165], [0.725, 8.313, 9.002], [4.188, 3.453, 0.758], [2.136, 5.296, 8.062], [4.677, 10.572, 7.542], [2.328, 8.115, 0.512], [3.758, 1.738, 9.296], [10.513, 5.813, 4.045], [2.424, 3.515, 6.117], [8.486, 4.251, 5.291], [10.575, 3.412, 3.918], [9.153, 9.664, 8.024], [6.53, 1.904, 4.033], [5.861, 5.377, 1.282], [7.538, 4.715, 7.713], [9.375, 4.026, 9.588], [0.448, 7.963, 6.093], [5.724, 7.898, 10.622], [3.333, 5.81, 1.819], [0.155, 4.706, 6.374], [7.072, 8.39, 4.345], [0.78, 6.221, 1.369], [4.802, 3.92, 3.288], [5.939, 3.697, 5.739], [7.269, 10.002, 0.673], [8.667, 7.697, 6.336], [5.448, 1.137, 0.388], [8.912, 4.852, 1.801], [4.343, 5.997, 6.944], [9.432, 6.476, 8.515], [7.452, 5.719, 10.129], [5.084, 9.919, 4.84], [1.335, 1.483, 4.872], [4.516, 5.379, 9.476], [0.186, 1.748, 10.534], [2.516, 1.064, 7.1], [2.201, 6.047, 5.423], [2.698, 10.045, 9.271], [7.597, 0.442, 6.442]], "Si": [[4.821, 9.435, 6.406], [10.024, 4.543, 5.04], [8.234, 0.321, 7.929], [5.303, 2.866, 4.467], [3.396, 0.465, 8.338], [2.616, 1.96, 5.763], [8.511, 5.194, 8.947], [5.521, 8.659, 3.857], [7.126, 4.697, 6.154], [3.595, 6.043, 8.356], [4.045, 1.937, 0.17], [4.487, 4.62, 1.843], [0.078, 1.693, 3.908], [6.572, 8.607, 1.09], [1.784, 4.888, 6.561], [2.196, 7.029, 1.731], [6.951, 0.665, 10.609], [2.227, 8.518, 9.628], [1.125, 1.894, 1.074], [7.171, 7.706, 5.816]], "Ta": [[10.684, 4.804, 2.201], [10.072, 8.065, 7.636]]}}, "structure_relaxed_by_dft": {"cubic_cell_side_angstrom": 10.725, "positions_angstrom": {"Al": [[3.83, 6.952, 5.616], [9.368, 2.282, 9.811], [1.02, 7.164, 4.653], [7.608, 5.849, 1.204], [5.686, 6.225, 10.311], [7.788, 1.071, 4.921]], "O": [[2.642, 1.421, 0.911], [6.047, 8.445, 6.763], [1.017, 3.512, 1.468], [4.044, 1.988, 4.992], [7.662, 7.506, 1.611], [3.321, 7.537, 8.881], [9.144, 1.562, 8.242], [1.846, 7.631, 3.19], [5.524, 9.021, 2.296], [6.769, 6.183, 5.56], [7.003, 0.214, 9.019], [3.427, 8.51, 6.287], [8.016, 1.795, 0.116], [9.418, 1.162, 4.406], [0.455, 1.246, 2.422], [4.677, 7.337, 4.161], [0.79, 8.288, 8.967], [4.185, 3.427, 0.775], [2.128, 5.353, 8.067], [4.635, 10.549, 7.533], [2.36, 8.071, 0.503], [3.742, 1.741, 9.29], [10.522, 5.835, 4.041], [2.458, 3.527, 6.17], [8.51, 4.279, 5.293], [10.584, 3.446, 3.905], [9.195, 9.668, 8.069], [6.547, 1.876, 4.06], [5.849, 5.385, 1.281], [7.555, 4.772, 7.693], [9.356, 4.03, 9.579], [0.418, 7.934, 6.085], [5.712, 7.902, 10.642], [3.325, 5.778, 1.836], [0.175, 4.71, 6.379], [7.081, 8.464, 4.35], [0.764, 6.23, 1.402], [4.83, 3.904, 3.296], [5.968, 3.715, 5.739], [7.279, 9.995, 0.687], [8.625, 7.726, 6.397], [5.417, 1.1, 0.382], [8.904, 4.821, 1.753], [4.358, 5.963, 6.93], [9.443, 6.496, 8.568], [7.436, 5.74, 10.119], [5.035, 9.917, 4.843], [1.371, 1.528, 4.853], [4.515, 5.349, 9.464], [0.163, 1.732, 10.517], [2.491, 1.064, 7.11], [2.221, 6.039, 5.407], [2.695, 10.053, 9.3], [7.609, 0.358, 6.435]], "Si": [[4.756, 9.411, 6.396], [10.046, 4.568, 5.041], [8.225, 0.293, 7.936], [5.334, 2.857, 4.489], [3.381, 0.461, 8.344], [2.627, 1.974, 5.788], [8.515, 5.213, 8.948], [5.52, 8.685, 3.857], [7.142, 4.748, 6.135], [3.611, 6.044, 8.344], [4.03, 1.914, 0.166], [4.501, 4.598, 1.847], [0.091, 1.716, 3.908], [6.568, 8.608, 1.1], [1.797, 4.906, 6.566], [2.21, 7.018, 1.734], [6.933, 0.64, 10.602], [2.265, 8.504, 9.61], [1.091, 1.886, 1.052], [7.164, 7.743, 5.804]], "Ta": [[10.664, 4.814, 2.207], [10.074, 8.066, 7.657]]}}, "run_times": ["a learned potential's quench at 7 K/ps in LAMMPS, 4 melts to a run, 4 runs (399 to 402 atoms): 4,090 to 4,107 s each on 4 vCPUs (AMD EPYC).", "a learned potential's quench of 6 small cells in LAMMPS (82 atoms): 162 s on 4 vCPUs (Intel Xeon).", "r²SCAN relaxation, 6 runs (77 to 82 atoms): 25 to 90 s each on 16 vCPUs (AMD EPYC, Intel Xeon).", "r²SCAN single point, 6 runs (77 to 82 atoms): 6 to 22 s each on 16 vCPUs (AMD EPYC, Intel Xeon).", "HSE06 single point, 6 runs (77 to 82 atoms): 11 to 24 s each on 16 vCPUs (AMD EPYC, Intel Xeon)."]}